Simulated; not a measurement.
{"series": "Light impurities in Mo₃Si, at Si vacancies", "what_changes": "the guest", "about": "These values are gathered from the members' own records, and the series may have further members that aren't given here. A pair of members is compared in the methods that have both. The methods disagree on it if two put it in opposite orders, each by more than any stated margin, and it's otherwise too close to tell if one is within that margin. Signs are counted likewise. A percentage is null where the mean size is within the margin. Agreement between methods doesn't show that they're right.", "quantities": [{"quantity": "the static solution energy from the guest's element, with the removed atom going to its own pure element, in eV", "methods_and_checks": ["Calculated in VASP, in an ideal crystal, at r²SCAN's structures, which began from learned potentials' searches. The other methods are single points. We found no sound measurement for this sort of guest and host, so these values are unchecked."], "members": [{"member": "H", "note": "The guest's element is taken as H₂ gas.", "r²SCAN": 3.4, "r²SCAN+rVV10": 3.48, "PBEsol": 3.39, "RPBE": 3.33}, {"member": "He", "note": "The guest's element is taken as He gas. That vacancy isn't a plain one: with the guest a host atom takes another element's site.", "r²SCAN": 6.1, "r²SCAN+rVV10": 6.21, "PBEsol": 6.2, "RPBE": 5.85}, {"member": "B", "note": "The guest's element is taken as α-rhombohedral B.", "r²SCAN": 1.9, "r²SCAN+rVV10": 1.92, "PBEsol": 1.97, "RPBE": 1.84}, {"member": "C", "note": "The guest's element is taken as diamond, which is not its standard state.", "r²SCAN": 4.7, "r²SCAN+rVV10": 4.76, "PBEsol": 4.71, "RPBE": 4.42}, {"member": "N", "note": "The guest's element is taken as N₂ gas. That vacancy isn't a plain one: with the guest a host atom takes another element's site.", "r²SCAN": 3.95, "r²SCAN+rVV10": 3.95, "PBEsol": 3.88, "RPBE": 3.97}, {"member": "O", "note": "The guest's element is taken as O₂ gas. That vacancy isn't a plain one: with the guest a host atom takes another element's site.", "r²SCAN": 2.11, "r²SCAN+rVV10": 2.12, "PBEsol": 2.23, "RPBE": 2.28}, {"member": "F", "note": "The guest's element is taken as F₂ gas.", "r²SCAN": 2.51, "r²SCAN+rVV10": 2.53, "PBEsol": 2.85, "RPBE": 2.83}, {"member": "P", "note": "The guest's element is taken as P₂ gas, which is not its standard state.", "r²SCAN": -0.37, "r²SCAN+rVV10": -0.55, "PBEsol": -0.63, "RPBE": -0.04}, {"member": "S", "note": "The guest's element is taken as S₂ gas, which is not its standard state.", "r²SCAN": 1.92, "r²SCAN+rVV10": 1.74, "PBEsol": 1.53, "RPBE": 2.16}, {"member": "Cl", "note": "The guest's element is taken as Cl₂ gas.", "r²SCAN": 5.13, "r²SCAN+rVV10": 5.0, "PBEsol": 4.83, "RPBE": 5.21}, {"member": "Ar", "note": "The guest's element is taken as Ar gas. Its own record lists a doubt.", "r²SCAN": 10.83, "r²SCAN+rVV10": 10.73, "PBEsol": 10.31, "RPBE": 10.69}, {"member": "Br", "note": "The guest's element is taken as Br₂ gas, which is not its standard state. Its own record lists a doubt.", "r²SCAN": 5.59, "r²SCAN+rVV10": 5.42, "PBEsol": 5.08, "RPBE": 5.59}, {"member": "I", "note": "The guest's element is taken as I₂ gas, which is not its standard state. In the lowest interstitial at least one of the host's atoms has left its own site, which may take a high barrier. The values assume that such an atom stays near, though it may go off altogether and leave the guest with a vacancy. Its own record lists a doubt.", "r²SCAN": 5.43, "r²SCAN+rVV10": 5.2, "PBEsol": 4.89, "RPBE": 5.51}], "agreement": {"margin": 0.03, "all methods": {"on_each_member's_sign": {"agree": 13, "disagree": 0}, "on_each_pair's_order": {"agree": 77, "disagree": 1}}, "r²SCAN+rVV10 against r²SCAN": {"on_each_member's_sign": {"agree": 13, "disagree": 0}, "on_each_pair's_order": {"agree": 77, "disagree": 0, "too_close_to_tell": 1}, "mean_difference": -0.0531, "mean_absolute_difference_as_percent_of_the_mean_size": 2.4, "mean_absolute_difference_in_changes_between_members_as_percent_of_their_mean_size": 4.4}, "PBEsol against r²SCAN": {"on_each_member's_sign": {"agree": 13, "disagree": 0}, "on_each_pair's_order": {"agree": 77, "disagree": 0, "too_close_to_tell": 1}, "mean_difference": -0.151, "mean_absolute_difference_as_percent_of_the_mean_size": 6.0, "mean_absolute_difference_in_changes_between_members_as_percent_of_their_mean_size": 11.0}, "RPBE against r²SCAN": {"on_each_member's_sign": {"agree": 13, "disagree": 0}, "on_each_pair's_order": {"agree": 77, "disagree": 0, "too_close_to_tell": 1}, "mean_difference": 0.0338, "mean_absolute_difference_as_percent_of_the_mean_size": 3.8, "mean_absolute_difference_in_changes_between_members_as_percent_of_their_mean_size": 7.6}}}, {"quantity": "the static binding energy of an interstitial guest to the vacancy, positive where they attract, in eV", "methods_and_checks": ["Calculated in VASP, in an ideal crystal, at r²SCAN's structures, which began from learned potentials' searches. The other methods are single points. We found no sound measurement for this sort of guest and host, so these values are unchecked."], "members": [{"member": "H", "r²SCAN": 1.36, "r²SCAN+rVV10": 1.39, "PBEsol": 1.38, "RPBE": 1.28}, {"member": "He", "note": "That vacancy isn't a plain one: with the guest a host atom takes another element's site.", "r²SCAN": 3.24, "r²SCAN+rVV10": 3.26, "PBEsol": 3.11, "RPBE": 3.26}, {"member": "B", "r²SCAN": 5.25, "r²SCAN+rVV10": 5.42, "PBEsol": 5.35, "RPBE": 4.82}, {"member": "C", "r²SCAN": 2.62, "r²SCAN+rVV10": 2.74, "PBEsol": 2.78, "RPBE": 2.43}, {"member": "N", "note": "That vacancy isn't a plain one: with the guest a host atom takes another element's site.", "r²SCAN": 2.13, "r²SCAN+rVV10": 2.17, "PBEsol": 2.18, "RPBE": 2.14}, {"member": "O", "note": "That vacancy isn't a plain one: with the guest a host atom takes another element's site.", "r²SCAN": 2.2, "r²SCAN+rVV10": 2.25, "PBEsol": 2.22, "RPBE": 2.18}, {"member": "F", "r²SCAN": 3.17, "r²SCAN+rVV10": 3.24, "PBEsol": 3.21, "RPBE": 3.07}, {"member": "P", "r²SCAN": 8.55, "r²SCAN+rVV10": 8.77, "PBEsol": 8.62, "RPBE": 7.89}, {"member": "S", "r²SCAN": 6.86, "r²SCAN+rVV10": 7.06, "PBEsol": 6.98, "RPBE": 6.29}, {"member": "Cl", "r²SCAN": 6.22, "r²SCAN+rVV10": 6.37, "PBEsol": 6.24, "RPBE": 5.84}, {"member": "Ar", "note": "Its own record lists a doubt.", "r²SCAN": 6.74, "r²SCAN+rVV10": 6.88, "PBEsol": 6.66, "RPBE": 6.36}, {"member": "Br", "note": "Its own record lists a doubt.", "r²SCAN": 8.21, "r²SCAN+rVV10": 8.41, "PBEsol": 8.29, "RPBE": 7.69}, {"member": "I", "note": "In the lowest interstitial at least one of the host's atoms has left its own site, which may take a high barrier. The values assume that such an atom stays near, though it may go off altogether and leave the guest with a vacancy. Its own record lists a doubt.", "r²SCAN": 9.34, "r²SCAN+rVV10": 9.55, "PBEsol": 9.33, "RPBE": 8.6}], "agreement": {"margin": 0.03, "all methods": {"on_each_member's_sign": {"agree": 13, "disagree": 0}, "on_each_pair's_order": {"agree": 76, "disagree": 2}}, "r²SCAN+rVV10 against r²SCAN": {"on_each_member's_sign": {"agree": 13, "disagree": 0}, "on_each_pair's_order": {"agree": 77, "disagree": 0, "too_close_to_tell": 1}, "mean_difference": 0.125, "mean_absolute_difference_as_percent_of_the_mean_size": 2.5, "mean_absolute_difference_in_changes_between_members_as_percent_of_their_mean_size": 2.7}, "PBEsol against r²SCAN": {"on_each_member's_sign": {"agree": 13, "disagree": 0}, "on_each_pair's_order": {"agree": 77, "disagree": 1}, "mean_difference": 0.0354, "mean_absolute_difference_as_percent_of_the_mean_size": 1.4, "mean_absolute_difference_in_changes_between_members_as_percent_of_their_mean_size": 2.8}, "RPBE against r²SCAN": {"on_each_member's_sign": {"agree": 13, "disagree": 0}, "on_each_pair's_order": {"agree": 77, "disagree": 1}, "mean_difference": -0.311, "mean_absolute_difference_as_percent_of_the_mean_size": 6.2, "mean_absolute_difference_in_changes_between_members_as_percent_of_their_mean_size": 9.7}}}]}